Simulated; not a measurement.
{"series": "Pairs of an interstitial H with a defect on a site of C in 4H-SiC, at the charge +1", "what_changes": "the partner", "about": "These values are gathered from the members' own records, and the series may have further members that aren't given here. A pair of members is compared in the methods that have both. The methods disagree on it if two put it in opposite orders, each by more than any stated margin, and it's otherwise too close to tell if one is within that margin. Signs are counted likewise. A percentage is null where the mean size is within the margin. Agreement between methods doesn't show that they're right.", "quantities": [{"quantity": "the relaxation volume with the Fermi level tied to the conduction band's edge, in Å³", "methods_and_checks": ["Plane-wave PAW DFT, from supercells' stresses, with each method on its own lattice. Against measurements, and as a share of their mean size, HSE06 missed the volumes of 12 dopants in Si, Ge, GaAs and diamond by 20% on average, the pressure shifts of 16 levels in Si, Ge, GaAs and InP by 19%, and the traceless dipoles of 6 defects in Si and diamond by 26%, with every clear sign right. Most of those levels' shifts are largely the band's own. No other host was checked, and so no oxide or nitride."], "members": [{"member": "Cl on a site of C", "HSE06": 14.6, "DD-r²SCAN": 14.8, "r²SCAN": 15.0}, {"member": "O on a site of C", "HSE06": 3.8, "DD-r²SCAN": 3.8, "r²SCAN": 3.9}, {"member": "S on a site of C", "HSE06": 12.5, "DD-r²SCAN": 12.7, "r²SCAN": 12.8}, {"member": "Si on a site of C", "HSE06": 16.0, "DD-r²SCAN": 16.3, "r²SCAN": 16.4}, {"member": "a vacancy of C", "HSE06": 1.5, "DD-r²SCAN": 1.8, "r²SCAN": 2.0}], "agreement": {"margin": 0.7, "all methods": {"on_each_member's_sign": {"agree": 5, "disagree": 0}, "on_each_pair's_order": {"agree": 10, "disagree": 0}}, "DD-r²SCAN against HSE06": {"on_each_member's_sign": {"agree": 5, "disagree": 0}, "on_each_pair's_order": {"agree": 10, "disagree": 0}, "mean_difference": 0.2, "mean_absolute_difference_as_percent_of_the_mean_size": 2.1, "mean_absolute_difference_in_changes_between_members_as_percent_of_their_mean_size": 1.8}, "r²SCAN against HSE06": {"on_each_member's_sign": {"agree": 5, "disagree": 0}, "on_each_pair's_order": {"agree": 10, "disagree": 0}, "mean_difference": 0.34, "mean_absolute_difference_as_percent_of_the_mean_size": 3.5, "mean_absolute_difference_in_changes_between_members_as_percent_of_their_mean_size": 2.3}}}]}